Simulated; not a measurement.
{"formula": "Ba2Ir3Al9", "space_group": "Cmcm", "property": "plasma frequency and Fermi velocity", "method": {"name": "r²SCAN", "program": "The DFT code and BoltzTraP2 26.3.1", "known_error": "In our tests on 28 metals, its plasma frequencies missed the measured ones by 13% in the median and were mostly too high, most of all in the magnets Fe and FeSn, at 1.7 and 2.6 times the measured."}, "notes": ["BoltzTraP2 interpolated the bands from 197 irreducible k-points. The sums over the Fermi surface are at 300 K, without spin–orbit coupling. The plasma frequency is Drude's, unscreened. All electrons are taken to have one mean free path λ, which isn't calculated. Correlations that make electrons heavier are left out."], "values": {"plasma_frequency_eV": 3.0, "rms_fermi_velocity_1e5_m_per_s": 4.96, "resistivity_times_mean_free_path_1e-16_ohm_m2": 28.4, "lowest_plasma_frequency_eV": 1.18, "highest_plasma_frequency_eV": 3.61, "resistivity_times_mean_free_path_along_best_axis_1e-16_ohm_m2": 19.5, "resistivity_times_mean_free_path_along_worst_axis_1e-16_ohm_m2": 146}, "structure": {"cell": {"a": 13.25, "b": 7.878, "c": 9.974}, "sites": [["Ba", "8g", 0.1464, 0.1868, 0.25], ["Ir", "4a", 0, 0, 0], ["Ir", "8e", 0.3337, 0, 0], ["Al", "4c", 0, 0.8698, 0.25], ["Al", "8f", 0, 0.3335, 0.5142], ["Al", "8g", 0.1162, 0.5873, 0.25], ["Al", "16h", 0.1703, 0.1606, 0.5676]], "relaxed_in": "r²SCAN", "starting_structure": "a guess, made by putting other elements into another crystal's structure, and relaxing or resizing it with learned potentials"}, "ground_state": {"method": "r²SCAN", "program": "dft", "energy_above_hull_meV_per_atom": 48, "magnetic_order": "none"}, "notes_on_the_results": {"notes": ["The plasma frequency is 3.61 eV along b, 3.56 along a and 1.18 along c, with a root mean square of 3.00. On their own k-mesh, these sums have 0.26 states per eV and atom at the Fermi level.", "The resistivity times λ is 19.5 × 10⁻¹⁶ Ω m² along b, 21.0 along a and 146 along c, with a harmonic mean of 28.4."]}, "run_times": {"this_property": ["r²SCAN single point with band energies, 5 runs (28 atoms, 96 k-points): from 9 s (bands at 34 k-points) to 48 s (bands at 197 k-points) on 16 vCPUs, summing to 2.8 min.", "BoltzTraP2, band interpolation and Boltzmann transport, 3 runs (28 atoms, 7 bands): from 2 s (34 irreducible k-points) to 3 s (197 irreducible k-points) on 4 vCPUs (Intel Xeon), summing to 7 s.", "Together these used 44 vCPU-minutes."]}}